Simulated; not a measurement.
{"title": "Diffusion of Ge through RhSi, as an interstitial", "series": ["Ge in silicides, between the sites", "Guests in RhSi, between the sites"], "method": "Plane-wave PAW DFT in our DFT code, in a neutral periodic cell of the ideal crystal, of fixed size, at 0 K, with no zero-point energy or spin–orbit coupling. The learned potential PET-OMat-S 1.0 proposed starting structures, and gives none of the values. r²SCAN relaxed them with quicker settings: a 2×2×2 k-mesh, a smearing of 0.2 eV, coarser grids, larger cores for a host's late metals, and plane waves that fade out around 390 eV. r²SCAN's energies are single points at those structures, on a 6×6×5 mesh (interpolated from a coarser one) with that cutoff at 450 eV and a search for lower electronic and magnetic states, and are extrapolated from a smearing of 0.1 eV to none. PBEsol, RPBE and optB86b-vdW gave single points on the coarse mesh, with spin only where r²SCAN has moments and with those structures stretched to each one's own lattice, and take r²SCAN's correction for the mesh.", "search": "The potential found 11 forms and tried 75 paths between them. r²SCAN then made 19 relaxations, screened the saddles that could matter by single points, and made 12 climbing-image elastic bands, from bent starts. No saddle's vibrations were calculated. The search lets the guest push out a host atom that stays near, but adds no other defect to the ideal crystal. This is diffusion through the perfect lattice, while in a real film grain boundaries are often much faster.", "definitions": "The migration barrier is the highest saddle of the lowest path found on which the guest can travel without end, over the defect's lowest form. The highest saddle over the guest's own element is the solution energy plus the barrier. The guest comes from diamond-cubic Ge. A relaxation volume is by how much the defect would swell the crystal at a fixed shape (which the bulk modulus also assumes), and directions are on the conventional cell's three axes.", "known_errors": "Interstitials' barriers in compounds haven't been checked against measurements. In tests, a final mesh 1.6 times as dense moved 9 barriers by 0.01 eV on average (0.4% of their size, and 0.03 eV at most), and 21 vacancies' formation energies by 0.03 eV on average (1.4% of their size, and 0.13 eV at most). Cells of twice the size moved 14 barriers by 0.09 eV on average (3.0% of their size, and 0.39 eV at most), and 12 vacancies' formation energies by 0.07 eV on average (2.3% of their size, and 0.29 eV at most). VASP in our DFT code's place moved 7 barriers by 0.01 eV on average (0.3% of their size, and 0.02 eV at most), and 4 vacancies' formation energies by 0.01 eV on average (0.3% of their size, and 0.02 eV at most). The search can miss a lower path or form. Of 53 routes that a test searched again, twice as hard and with other potentials, 4 ended with a saddle or a resting form over 0.1 eV lower, and 2 with one that much higher, by up to 23% of the barrier. ", "host": {"name": "RhSi", "structure": "MnP type", "space_group": "Pnma (62)", "r²SCAN lattice constants, Å": [5.545, 3.092, 6.376], "r²SCAN bulk modulus, GPa": 218, "supercell": "96 sites, at least 11.26 Å from their images", "formation energy, eV per atom": {"r²SCAN": -0.85, "PBEsol": -0.88, "RPBE": -0.79, "optB86b-vdW": -0.78}, "r²SCAN mean Bader charges, e": {"Rh": -0.81, "Si": 0.81}, "r²SCAN chemical potentials, in eV from the pure elements'": {"Rh-rich": {"Rh": 0.0, "Si": -1.69}, "Si-rich": {"Rh": -1.69, "Si": 0.0}}}, "values": {"migration barrier, eV": {"r²SCAN": 1.05, "PBEsol": 0.98, "RPBE": 0.98, "optB86b-vdW": 0.96}, "solution energy, eV": {"r²SCAN": 2.83, "PBEsol": 2.94, "RPBE": 2.74, "optB86b-vdW": 2.78}, "highest saddle over the guest's own element, eV": {"r²SCAN": 3.88, "PBEsol": 3.91, "RPBE": 3.72, "optB86b-vdW": 3.74}, "directions": "That barrier is for travel along [0 1 0] or any equivalent.", "migration barrier within the (1 0 0) plane or any equivalent, eV": {"r²SCAN": 1.36, "PBEsol": 1.3, "RPBE": 1.24, "optB86b-vdW": 1.28}, "migration barrier in all three dimensions, eV": {"r²SCAN": 1.94, "PBEsol": 1.92, "RPBE": 1.78, "optB86b-vdW": 1.88}, "with the guest never resting on a host atom's site": {"lowest such form over the lowest of all, eV": {"r²SCAN": 1.03, "PBEsol": 0.98, "RPBE": 0.98, "optB86b-vdW": 0.96}, "migration barrier from that form, eV": {"r²SCAN": 0.88, "PBEsol": 0.92, "RPBE": 0.73, "optB86b-vdW": 0.83}}, "agreement": "r²SCAN, PBEsol, RPBE and optB86b-vdW put the migration barrier from 0.96 to 1.05 eV, a spread of 9% of r²SCAN's value."}, "rates": {"about": "Each is log₁₀ of a rate in s⁻¹, as ν exp(−E/kT) with that functional's energy. ν is 3.8 THz, the frequency in a sine-shaped well of the limiting hop's r²SCAN height, length and mass. That leaves out the entropy and the number of equivalent hops, which can add two or more decades, and an error of 0.1 eV is 0.75 decades at 400 °C.", "one interstitial's passages over the highest saddle": {"100 °C": {"r²SCAN": -1.6, "PBEsol": -0.6, "RPBE": -0.7, "optB86b-vdW": -0.4}, "400 °C": {"r²SCAN": 4.7, "PBEsol": 5.3, "RPBE": 5.2, "optB86b-vdW": 5.4}, "800 °C": {"r²SCAN": 7.7, "PBEsol": 8.0, "RPBE": 8.0, "optB86b-vdW": 8.1}}}, "the lowest form, in r²SCAN": {"form": "The guest is on a site of Si, 0.19 Å from its centre. An atom of Si (2.4 Å from the guest) lies off the sites, 2.26 Å from an atom of Si.", "guest's nearest atoms' distances, Å": {"Si": [2.39, 2.6, 2.6], "Rh": [2.4, 2.42, 2.59, 2.59, 2.73, 2.73]}, "guest's Bader charge, e": 0.27, "guest's Bader volume, Å³": 13.0, "guest's moment, μB": 0.0, "relaxation volume, Å³": 17.9, "atoms around the guest (x y z from it, Å)": "Si -0.58 0.00 -2.32; Rh 0.95 0.00 2.21; Rh -1.88 0.00 1.52; Rh 0.92 1.72 -1.71; Rh 0.92 -1.72 -1.71; Si 1.99 1.57 0.60; Si 1.99 -1.57 0.60; Rh -1.84 -1.65 -1.16; Rh -1.84 1.65 -1.16; Si -0.10 -3.17 -0.13; Si -0.10 3.17 -0.13"}, "the highest saddle, in r²SCAN": {"on a hop in which": "an atom of Si moves 2.03 Å and the guest moves 1.82 Å", "guest's nearest atoms' distances, Å": {"Si": [2.3, 2.31, 2.42, 2.44], "Rh": [2.38, 2.4, 2.42, 2.43, 2.49, 2.75]}, "guest's Bader charge, e": -0.01, "guest's Bader volume, Å³": 11.3, "guest's moment, μB": 0.0, "relaxation volume, Å³": 19.4, "atoms around the guest (x y z from it, Å)": "Si -0.11 1.74 1.50; Si -0.20 -1.99 1.17; Rh 1.58 1.67 -0.64; Rh -1.23 1.64 -1.25; Si 0.66 -0.03 -2.33; Rh -1.21 -1.72 -1.21; Rh 1.57 -1.73 -0.66; Si -2.43 -0.04 0.21; Rh 1.58 -0.11 1.92; Rh -1.16 -0.16 2.49; Si 3.35 -0.05 0.27"}, "path": {"about": "Energies here are r²SCAN's with the quicker settings, over form A, which is the lowest with the final ones. These hops can be repeated without end, and each round advances the guest by 3.09 Å along [0 1 0] on average.", "forms": {"A": {"energy, eV": 0.0, "form": "The guest is on a site of Si, 0.19 Å from its centre. An atom of Si (2.4 Å from the guest) lies off the sites, 2.26 Å from an atom of Si."}, "B": {"energy, eV": 1.03, "form": "The guest lies off the sites, 1.88 Å from the nearest."}}, "hops": [{"from": "A", "to": "B", "in which": "an atom of Si moves 2.03 Å and the guest moves 1.82 Å", "top, eV": 1.05}, {"from": "B", "to": "A", "in which": "an atom of Si moves 2.03 Å and the guest moves 1.82 Å", "top, eV": 1.05}]}, "run_times": ["r²SCAN relaxation of the perfect supercell, in our DFT code (96 atoms): 36 s on 16 vCPUs (AMD EPYC).", "r²SCAN single points at the full cutoff, on the fine mesh with a search for lower electronic states, and on the coarse mesh, in our DFT code, 9 runs (96 to 97 atoms): 25 to 65 s each on one H100.", "single points in PBEsol, RPBE, optB86b-vdW, in our DFT code, 2 runs (96 to 97 atoms): 8 to 36 s each on one H100.", "relaxations of a reference crystal or molecule in each functional, in our DFT code, 8 runs (1 to 8 atoms): 6 to 69 s each on 8 vCPUs (AMD EPYC).", "a search for forms and paths with the learned potential PET-OMat-S 1.0, which only proposes structures (97 atoms): 1,074 s on 8 vCPUs (AMD EPYC).", "a stretch of the search for the lowest path, which is many r²SCAN relaxations and elastic bands, in our DFT code (97 atoms): 336 s on one H100."]}